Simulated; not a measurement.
{"material": "Im-3m W(110) on F-43m AgI(110)", "family": "metals on semiconductors and insulators", "design": {"substrate": "AgI", "film": "W", "fit": 1}, "method": "One abrupt interface between two stoichiometric slabs in vacuum, at 0 K, with the film strained to the substrate. Each crystal was relaxed beforehand in r²SCAN+rVV10 in VASP. The learned potential PET-MAD ranked its faces and endings, and with D3 chose the arrangement, and but for a ferromagnet set the film's thinning and inner displacements and each slab's far face, which DFT holds as they are. r²SCAN+rVV10 in our DFT code (PAW, 480 eV, dipole correction) relaxed up to 6 Å on each side of the interface, and the same atoms of each slab alone, for up to three pairs of endings. The values are those of the pair with the highest work of separation less what its two cuts cost in the potential. Band edges are those of the unstrained bulk crystals in HSE06, plus any spin–orbit shift from r²SCAN in VASP, lined up by the atoms' potentials in each slab's middle, and followed to the interface along any field there.", "check_against_measurements": {"summary": "The barriers were compared with published measurements on 249 pairs, whatever face was measured and with a pair's two barriers related by its measured gap, and were 0.45 eV off for electrons and 0.53 for holes (root mean square), with the largest misses on wide gaps. Their differences between two substrates under one metal beat predicting none, though for electrons only narrowly without the gaps of over 5 eV, but those between two metals on one substrate didn't: they were 0.44 eV off against 0.38, though 70% of those measured at 0.2 eV or more had the right sign. The works were compared with those of 62 pairs, mostly from liquid drops on ceramics or glass and then raised by 28% (the median by which the solid metals' calculated surface energies exceed their liquids' measured surface tensions), and were 0.76 J/m² too high on average, most of all on nitrides, SiC and diamond, and their differences were worse than predicting none (1.04 against 0.54 J/m²). The dipole is unchecked. Where two metals' barriers were calculated to differ by 0.65 eV or more, the measured difference was typically a third of that, so a ranking of metals is the calculation's, and may not hold in real contacts. The 25 electron barriers that were calculated at 0.6 eV or less, with 1.5 eV or more for holes, were 0.5 eV too low on average. About a fifth of the library was added after this comparison: most of its magnets, ordered alloys and semimetals, every crystal of over 24 atoms, and those with Pr, Nd or a noble gas. Eleven electron barriers with those metals, seven of them Cr's, were then 0.77 eV off, or 0.43 without Cr on BN, which was 2.2 eV too low. Three more were stopped unfinished.", "properties": {"electron barrier": {"bar": "missed, with an error in a change of substrate of 0.63 eV, against a bar of 0.40 and 1.31 for predicting no change", "least_change_taken_as_resolved": "0.65 eV"}, "hole barrier": {"bar": "missed, with an error in a change of substrate of 0.80 eV, against a bar of 0.40 and 1.71 for predicting no change", "least_change_taken_as_resolved": "0.8 eV"}}, "failed": {"a barrier's change between two metals on one substrate": "an error of 0.44 eV, against a bar of 0.40 and 0.38 for predicting no change", "work of separation": "an error in a change of 1.04 J/m², against a bar of 0.45 and 0.54 for predicting no change"}}, "warnings": ["Nothing tests whether the two crystals would react, or whether this interface could be grown. Other faces, endings or oxygen contents can give very different values."], "caution": "Some of these results are doubtful; see the notes after them.", "substrate": {"formula": "AgI", "space_group": "F-43m", "lattice_lengths_A": [6.512, 6.512, 6.512], "face": "(110)", "cells_in_the_ending": 1, "outer_planes_before_relaxing": "AgI, AgI at 2.3 Å", "hse06_gap_eV": 2.28, "spin_orbit_coupling_included": true, "bare_ionisation_energy_eV": 6.18, "bare_electron_affinity_eV": 3.9}, "film": {"formula": "W", "space_group": "Im-3m", "lattice_lengths_A": [3.159, 3.159, 3.159], "face": "(110)", "cells_in_the_ending": 1, "outer_planes_before_relaxing": "W, W at 2.2 Å", "bare_work_function_eV": 4.85}, "fit": "4 cells of W(110) on 1 of AgI(110), with [1-10] along [1-10], in 30.0 Å² and 40 atoms; the film is strained by +3.1% and +3.1% in the plane and −2.2% along its normal", "values": {"electron_barrier_eV": 0.25, "hole_barrier_eV": 2.03, "work_of_separation_J_per_m2": 1.5, "shortest_distance_across_A": 2.77, "interface_dipole_eV": 0.7}, "standard_errors": {"electron_barrier_eV": 0.2, "hole_barrier_eV": 0.2}, "definitions": {"electron_barrier_eV": "The substrate's conduction edge less the Fermi level.", "hole_barrier_eV": "The Fermi level less the substrate's valence edge.", "work_of_separation_J_per_m2": "The energy to part the interface into two relaxed slabs, with the film still strained.", "shortest_distance_across_A": "The shortest distance between an atom of the substrate and one of the film.", "interface_dipole_eV": "How far joining raises the film's levels against the substrate's, from where a common vacuum level puts them.", "standard_errors": "Rough allowances for tied endings, a field in a slab or charge in r²SCAN's bands. They aren't statistical, and leave out the method's own error."}, "search": ["the learned potential PET-MAD, with D3's dispersion, relaxed 32 placings, and has a work of separation of 1.49 J/m² for this one", "AgI ends, before relaxing and in one cell of its face, in AgI, AgI at 2.3 Å"], "other_endings": [], "bonding": "shortest distance across 2.77 Å (W–Ag, the film's atom first); contacts within 1.17 times their covalent radii and 0.7 Å of both atoms' shortest: W–Ag 10.0 per nm² at 2.77–2.89 Å, W–I 10.0 per nm² at 2.83–3.01 Å", "structure": {"cell_A": [[4.605, 0.0, 0.0], [0.0, 6.512, 0.0], [0.0, 0.0, 43.2]], "symbols": "Ag I Ag I Ag I Ag I Ag I Ag I Ag I Ag I W W W W W W W W W W W W W W W W W W W W W W W W", "substrate_atoms": 16, "positions_from_the_learned_potential_A": [[1.87, 2.56, 8.31], [4.21, 1.72, 6.98], [0.27, 0.2, 9.2], [2.48, 5.03, 9.49], [2.3, 3.26, 11.68], [0.0, 1.63, 11.68], [0.0, 0.0, 13.99], [2.3, 4.88, 13.99], [2.3, 3.26, 16.29], [0.0, 1.63, 16.29], [0.0, 0.0, 18.59], [2.3, 4.88, 18.59], [2.1, 3.26, 20.84], [4.41, 1.58, 20.92], [1.37, 1.94, 23.24], [2.51, 5.2, 23.1], [1.76, 1.93, 36.22], [1.76, 0.31, 34.13], [1.76, 1.94, 31.94], [1.76, 0.31, 29.76], [1.75, 1.93, 27.57], [1.74, 0.28, 25.45], [4.06, 3.56, 36.22], [4.06, 1.93, 34.13], [4.06, 3.56, 31.94], [4.06, 1.94, 29.76], [4.06, 3.55, 27.56], [4.05, 1.93, 25.46], [1.76, 5.19, 36.22], [1.76, 3.56, 34.13], [1.76, 5.19, 31.94], [1.76, 3.56, 29.76], [1.77, 5.19, 27.59], [1.75, 3.59, 25.43], [4.06, 0.31, 36.22], [4.06, 5.19, 34.13], [4.06, 0.31, 31.94], [4.07, 5.19, 29.76], [4.06, 0.31, 27.56], [4.1, 5.19, 25.46]], "relaxed_positions_A": [[1.87, 2.56, 8.31], [4.21, 1.72, 6.98], [0.27, 0.2, 9.2], [2.48, 5.03, 9.49], [2.3, 3.26, 11.68], [0.0, 1.63, 11.68], [0.0, 0.0, 13.99], [2.3, 4.88, 13.99], [2.3, 3.26, 16.29], [0.0, 1.63, 16.29], [0.0, 0.0, 18.59], [2.3, 4.88, 18.59], [2.11, 3.31, 20.94], [4.42, 1.65, 20.87], [1.33, 1.89, 23.28], [2.6, 5.24, 23.05], [1.76, 1.92, 36.21], [1.76, 0.29, 34.12], [1.76, 1.92, 31.93], [1.76, 0.29, 29.75], [1.75, 1.92, 27.56], [1.75, 0.24, 25.46], [4.06, 3.55, 36.21], [4.06, 1.92, 34.12], [4.06, 3.55, 31.93], [4.06, 1.92, 29.76], [4.07, 3.54, 27.55], [4.05, 1.93, 25.47], [1.76, 5.17, 36.21], [1.76, 3.55, 34.12], [1.76, 5.18, 31.93], [1.76, 3.55, 29.75], [1.76, 5.17, 27.59], [1.76, 3.6, 25.43], [4.06, 0.29, 36.21], [4.06, 5.17, 34.12], [4.06, 0.29, 31.93], [4.06, 5.18, 29.75], [4.06, 0.3, 27.56], [4.09, 5.17, 25.45]], "largest_force_eV_per_A": 0.052}, "notes_on_the_results": {"known_limit": "Against measurements of liquid metals on crystals with a gap, this method's works of separation did worse than predicting no change. They are those of ideal, clean faces, and can be many times the measured ones, above all on diamond, SiC and nitrides. Our DFT code often warns that a k-mesh, which is shifted off Γ, lacks the crystal's symmetry. For 107 bulk crystals with that warning, the HSE06 gaps were within 0.1 eV of VASP's. Its effect on the slabs is untested. ", "warnings": ["The Fermi level has reached r²SCAN's own conduction band, whose carriers hold it back, so the barriers are less sure. The edges are read just behind the relaxed atoms.", "The interface has rearranged, moving an atom of Ag in AgI by 2.3 Å. The work includes that, and another search could end elsewhere."]}, "run_times": ["structure search with the learned potential PET-MAD and D3 (40 atoms): 65 s on 16 vCPUs (AMD EPYC).", "r²SCAN+rVV10 potentials and edges of a bulk crystal in our DFT code (2 atoms): 6 s on 16 vCPUs (AMD EPYC).", "HSE06 band edges of a bulk crystal in our DFT code (2 atoms): 8 s on 16 vCPUs (AMD EPYC).", "r²SCAN+rVV10 relaxation of a slab in our DFT code, 3 runs (16 to 40 atoms): 17 to 167 s each on 16 vCPUs (AMD EPYC).", "r²SCAN+rVV10 single point of a slab in our DFT code, 3 runs (16 to 40 atoms): 13 to 129 s each on 16 vCPUs (AMD EPYC)."]}